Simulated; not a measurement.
{"series": "Paramagnetic Fe on a cation's site, where that cation's formal charge and the defect's charge add to +4, with S = 1", "what_changes": "the host or the site, and with them perhaps the atom that holds the spin", "about": "These values are gathered from the members' own records, and the series may have further members that aren't given here. A pair of members is compared in the methods that have both. The methods disagree on it if two put it in opposite orders, each by more than any stated margin, and it's otherwise too close to tell if one is within that margin. Signs are counted likewise. A percentage is null where the mean size is within the margin. Agreement between methods doesn't show that they're right.", "quantities": [{"quantity": "the isotropic hyperfine coupling of ⁵⁷Fe, in MHz", "methods_and_checks": ["These are calculated by DFT in VASP, in HSE06, a dielectric-dependent PBE0, r²SCAN and PBEsol, all at HSE06's static structure, with no spin–orbit coupling. Even in the hybrids, a small isotropic part can be off by tens of per cent or more for that reason, as each record's tests on radicals show. Each cell has one k-point. For the same spin density a coupling goes as 1/S. Against measured couplings, HSE06's median error in size was 7% for nuclei other than transition-metal guests' own, which passed our check, and 39% for those, which missed it: d³ and d⁵ ions were too small, and the d⁷ and d⁸ ions of Co, Ni and Cu too large."], "members": [{"member": "Fe_Al(+1) in α-Al₂O₃", "HSE06": -14.5, "DD-PBE0": -14.5, "PBEsol": -14.4}, {"member": "Fe_Ge(0) in rutile GeO₂", "HSE06": -15.7, "DD-PBE0": -15.9, "PBEsol": -15.0}]}, {"quantity": "the net spin in the space that is nearer to the guest than to any other atom, in electrons", "methods_and_checks": ["These are calculated by DFT in VASP, in HSE06, a dielectric-dependent PBE0, r²SCAN and PBEsol, all at HSE06's static structure, with no spin–orbit coupling. Even in the hybrids, a small isotropic part can be off by tens of per cent or more for that reason, as each record's tests on radicals show. Each cell has one k-point. For the same spin density a coupling goes as 1/S. Against measured couplings, HSE06's median error in size was 7% for nuclei other than transition-metal guests' own, which passed our check, and 39% for those, which missed it: d³ and d⁵ ions were too small, and the d⁷ and d⁸ ions of Co, Ni and Cu too large."], "members": [{"member": "Fe_Al(+1) in α-Al₂O₃", "HSE06": 2.012, "DD-PBE0": 2.076, "r²SCAN": 1.84, "PBEsol": 1.727}, {"member": "Fe_Ge(0) in rutile GeO₂", "HSE06": 1.936, "DD-PBE0": 1.932, "r²SCAN": 1.756, "PBEsol": 1.631}], "agreement": {"margin": 0.02, "all methods": {"on_each_member's_sign": {"agree": 2, "disagree": 0}, "on_each_pair's_order": {"agree": 1, "disagree": 0}}, "DD-PBE0 against HSE06": {"on_each_member's_sign": {"agree": 2, "disagree": 0}, "on_each_pair's_order": {"agree": 1, "disagree": 0}, "mean_difference": 0.03, "mean_absolute_difference_as_percent_of_the_mean_size": 1.7, "mean_absolute_difference_in_changes_between_members_as_percent_of_their_mean_size": 89.5}, "r²SCAN against HSE06": {"on_each_member's_sign": {"agree": 2, "disagree": 0}, "on_each_pair's_order": {"agree": 1, "disagree": 0}, "mean_difference": -0.176, "mean_absolute_difference_as_percent_of_the_mean_size": 8.9, "mean_absolute_difference_in_changes_between_members_as_percent_of_their_mean_size": 10.5}, "PBEsol against HSE06": {"on_each_member's_sign": {"agree": 2, "disagree": 0}, "on_each_pair's_order": {"agree": 1, "disagree": 0}, "mean_difference": -0.295, "mean_absolute_difference_as_percent_of_the_mean_size": 14.9, "mean_absolute_difference_in_changes_between_members_as_percent_of_their_mean_size": 26.3}}}]}